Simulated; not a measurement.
{"material": "P6₃/mcm Nb₅N₆(10-12) on Pnma Ca₂GeO₄(100)", "family": "metals on semiconductors and insulators", "design": {"substrate": "Ca2GeO4", "film": "Nb5N6", "fit": 1}, "method": "One abrupt interface between two stoichiometric slabs in vacuum, at 0 K, with the film strained to the substrate. Indices are on the axes of each space group's standard setting. Each crystal was relaxed beforehand in r²SCAN+rVV10 in VASP. The learned potential PET-MAD ranked its faces and endings, and with D3 chose the arrangement, and but for magnetic metals and some other magnets set the film's thinning and inner displacements and each slab's far face, which DFT holds as they are. r²SCAN+rVV10 in our DFT code (PAW, 480 eV, dipole correction) relaxed up to 6 Å on each side of the interface, and the same atoms of each slab alone, for up to three pairs of endings. The values are those of the pair with the highest work of separation less the cost of its two cuts, which is the potential's less what the bare slabs gain in DFT. Band edges are those of the unstrained bulk crystals in HSE06, plus any spin–orbit shift from r²SCAN in VASP, lined up by the atoms' potentials in each slab's middle, and followed to the interface along any field there.", "check_against_measurements": {"summary": "The barriers were compared with published measurements on 249 pairs, whatever face was measured and with a pair's two barriers related by its measured gap, and were 0.45 eV off for electrons and 0.53 for holes (root mean square), with the largest misses on wide gaps. Their differences between two substrates under one metal beat predicting none, though for electrons only narrowly without the gaps of over 5 eV, but those between two metals on one substrate didn't: they were 0.44 eV off against 0.38, though 70% of those measured at 0.2 eV or more had the right sign. The works were compared with those of 62 pairs, mostly from liquid drops on ceramics or glass and then raised by 28% (the median by which the solid metals' calculated surface energies exceed their liquids' measured surface tensions), and were 0.76 J/m² too high on average, most of all on nitrides, SiC and diamond, and their differences were worse than predicting none (1.04 against 0.54 J/m²). The dipole is unchecked. Where two metals' barriers were calculated to differ by 0.65 eV or more, the measured difference was typically a third of that, so a ranking of metals is the calculation's, and may not hold in real contacts. The 25 electron barriers that were calculated at 0.6 eV or less, with 1.5 eV or more for holes, were 0.5 eV too low on average. About a fifth of the library was added after this comparison: most of its magnets, ordered alloys and semimetals, every crystal of over 24 atoms, and those with Pr, Nd or a noble gas. Eleven electron barriers with those metals, seven of them Cr's, were then 0.77 eV off, or 0.43 without Cr on BN, which was 2.2 eV too low. Three more were stopped unfinished.", "properties": {"electron barrier": {"bar": "missed, with an error in a change of substrate of 0.63 eV, against a bar of 0.40 and 1.31 for predicting no change", "least_change_taken_as_resolved": "0.65 eV"}, "hole barrier": {"bar": "missed, with an error in a change of substrate of 0.80 eV, against a bar of 0.40 and 1.71 for predicting no change", "least_change_taken_as_resolved": "0.8 eV"}}, "failed": {"a barrier's change between two metals on one substrate": "an error of 0.44 eV, against a bar of 0.40 and 0.38 for predicting no change", "work of separation": "an error in a change of 1.04 J/m², against a bar of 0.45 and 0.54 for predicting no change"}}, "known_limit": "Against measurements of liquid metals on crystals with a gap, this method's works of separation did worse than predicting no change. They are those of ideal, clean faces, and can be many times the measured ones, above all on diamond, SiC and nitrides.", "warnings": ["Only those faces of Ca₂GeO₄ that have small cells were tried, so it may have one of lower energy.", "Nothing tests how far the two crystals would react in time, or whether this interface could be grown. Other faces, endings or oxygen contents can give very different values."], "caution": "Some of these results are doubtful; see the notes after them.", "substrate": {"formula": "Ca2GeO4", "space_group": "Pnma", "lattice_lengths_A": [11.354, 6.769, 5.237], "face": "(100)", "cells_in_the_ending": 1, "outer_planes_before_relaxing": "Ca, O₂ at 0.6 Å, GeO at 1.4 Å, O at 2.0 Å", "on_the_relaxed_bare_face": "each element's outermost atom lies at a depth of 0.0 Å for Ca, 0.4 Å for O and 1.1 Å for Ge", "hse06_gap_eV": 5.45, "r2scan_rvv10_gap_without_spin_orbit_coupling_eV": 4.23, "spin_orbit_coupling_included": true, "bare_ionisation_energy_eV": 5.59, "bare_electron_affinity_eV": 0.13}, "film": {"formula": "Nb5N6", "space_group": "P6_3/mcm", "lattice_lengths_A": [5.2, 5.2, 10.387], "face": "(10-12)", "cells_in_the_ending": 1, "outer_planes_before_relaxing": "Nb₂N₂, N₂ at 0.5 Å, Nb₂N₂ at 0.9 Å, Nb₂N₂ at 1.5 Å", "on_the_relaxed_bare_face": "each element's outermost atom lies at a depth of 0.0 Å for N and 0.4 Å for Nb", "note": "The lattice lengths are the unstrained crystal's, and the bare levels the strained film's.", "bare_work_function_eV": 3.37}, "fit": "1 cell of Nb₅N₆(10-12) on 2 of Ca₂GeO₄(100), with [1-210] along [001], in 70.9 Å² and 200 atoms; the film is strained by +0.7% and −1.5% in the plane and +0.5% along its normal", "values": {"electron_barrier_eV": 0.46, "hole_barrier_eV": 5.0, "work_of_separation_J_per_m2": 1.41, "shortest_distance_across_A": 2.23, "interface_dipole_eV": 2.78}, "standard_errors": {"electron_barrier_eV": 0.06, "hole_barrier_eV": 0.06, "interface_dipole_eV": 0.06}, "definitions": {"electron_barrier_eV": "The substrate's conduction edge less the Fermi level.", "hole_barrier_eV": "The Fermi level less the substrate's valence edge.", "work_of_separation_J_per_m2": "The energy to part the interface into two relaxed slabs, with the film still strained.", "shortest_distance_across_A": "The shortest distance between an atom of the substrate and one of the film.", "interface_dipole_eV": "How far joining raises the film's levels against the substrate's, from where a common vacuum level puts them.", "standard_errors": "Rough allowances for tied endings, a field in a slab, charge in r²SCAN's bands or a semimetal's gap on the k-mesh. They aren't statistical, and leave out the method's own error."}, "search": ["the learned potential PET-MAD, with D3's dispersion, relaxed 32 placings, and has a work of separation of 1.51 J/m² for this one", "Ca₂GeO₄ ends, before relaxing and in one cell of its face, in Ca, O₂ at 0.6 Å, GeO at 1.4 Å, O at 2.0 Å", "Nb₅N₆ ends, before relaxing and in one cell of its face, in Nb₂N₂, N₂ at 0.5 Å, Nb₂N₂ at 0.9 Å, Nb₂N₂ at 1.5 Å"], "other_endings": [], "bonding": "shortest distance across 2.23 Å (Nb–O, the film's atom first); contacts within 1.17 times their covalent radii and 0.7 Å of both atoms' shortest: Nb–O 9.9 per nm² at 2.23–2.57 Å, N–Ca 7.1 per nm² at 2.34–2.55 Å, Nb–Ge 1.4 per nm² at 2.88 Å, Nb–Ca 1.4 per nm² at 3.00 Å", "structure": {"cell_A": [[5.237, 0.0, 0.0], [0.0, 13.538, 0.0], [0.0, 0.0, 50.4]], "symbols": "Ca O O Ge O O Ca Ca O O Ge O O Ca Ca O O Ge O O Ca Ca O O Ge O O Ca Ca O O Ge O O Ca Ca O O Ge O O Ca Ca O O Ge O O Ca Ca O O Ge O O Ca Ca O O Ge O O Ca Ca O O Ge O O Ca Ca O O Ge O O Ca Ca O O Ge O O Ca Ca O O Ge O O Ca Ca O O Ge O O Ca Ca O O Ge O O Ca Ca O O Ge O O Ca N N Nb Nb N N Nb Nb N N Nb Nb N N Nb Nb N N Nb Nb N N N N Nb Nb N N Nb Nb N N Nb Nb N N Nb Nb N N Nb Nb N N N N Nb Nb N N Nb Nb N N Nb Nb N N Nb Nb N N Nb Nb N N N N Nb Nb N N Nb Nb N N Nb Nb N N Nb Nb N N Nb Nb N N", "substrate_atoms": 112, "positions_from_the_learned_potential_A": [[2.79, 1.69, 7.56], [3.72, 3.6, 7.95], [3.72, 6.56, 7.95], [3.05, 5.08, 8.65], [1.34, 5.08, 8.85], [1.48, 1.69, 9.26], [0.05, 13.49, 9.76], [0.05, 3.43, 9.76], [3.82, 5.07, 10.28], [4.01, 1.69, 10.77], [2.27, 1.69, 10.89], [1.5, 3.08, 11.64], [1.5, 0.3, 11.64], [2.6, 5.08, 12.22], [5.2, 1.69, 12.9], [4.11, 3.68, 13.54], [4.11, 6.48, 13.54], [4.88, 5.08, 14.31], [1.39, 5.08, 14.35], [1.11, 1.69, 14.88], [2.62, 0.0, 15.41], [2.62, 3.38, 15.41], [4.13, 5.08, 15.94], [3.85, 1.69, 16.46], [0.36, 1.69, 16.5], [1.13, 3.09, 17.27], [1.13, 0.29, 17.27], [0.04, 5.08, 17.91], [2.66, 1.69, 18.58], [3.75, 3.68, 19.22], [3.75, 6.48, 19.22], [2.98, 5.08, 19.99], [1.23, 5.08, 20.03], [1.51, 1.69, 20.56], [0.0, 0.0, 21.09], [0.0, 3.38, 21.09], [3.73, 5.08, 21.61], [4.0, 1.69, 22.14], [2.26, 1.69, 22.18], [1.49, 3.09, 22.95], [1.49, 0.29, 22.95], [2.58, 5.08, 23.59], [5.24, 1.65, 24.22], [4.11, 3.66, 24.8], [4.06, 6.51, 24.97], [4.79, 5.06, 25.62], [1.28, 4.96, 25.96], [1.12, 1.53, 26.35], [2.69, 13.43, 26.79], [2.68, 3.17, 26.59], [3.91, 4.92, 27.18], [4.05, 1.86, 28.0], [0.51, 1.38, 28.03], [1.5, 2.7, 28.79], [1.15, 13.36, 28.53], [0.24, 4.54, 28.58], [2.79, 8.46, 7.56], [3.72, 10.37, 7.95], [3.72, 13.32, 7.95], [3.05, 11.85, 8.65], [1.34, 11.85, 8.85], [1.48, 8.46, 9.26], [0.05, 6.72, 9.76], [0.05, 10.2, 9.76], [3.82, 11.84, 10.28], [4.01, 8.46, 10.77], [2.27, 8.46, 10.89], [1.5, 9.85, 11.64], [1.5, 7.07, 11.64], [2.6, 11.85, 12.22], [5.2, 8.46, 12.9], [4.11, 10.45, 13.54], [4.11, 13.25, 13.54], [4.88, 11.85, 14.31], [1.39, 11.85, 14.35], [1.11, 8.46, 14.88], [2.62, 6.77, 15.41], [2.62, 10.15, 15.41], [4.13, 11.85, 15.94], [3.85, 8.46, 16.46], [0.36, 8.46, 16.5], [1.13, 9.86, 17.27], [1.13, 7.06, 17.27], [0.04, 11.85, 17.91], [2.66, 8.46, 18.58], [3.75, 10.45, 19.22], [3.75, 13.25, 19.22], [2.98, 11.85, 19.99], [1.23, 11.85, 20.03], [1.51, 8.46, 20.56], [0.0, 6.77, 21.09], [0.0, 10.15, 21.09], [3.73, 11.85, 21.61], [4.0, 8.46, 22.14], [2.26, 8.46, 22.18], [1.49, 9.86, 22.95], [1.49, 7.06, 22.95], [2.58, 11.85, 23.59], [5.21, 8.44, 24.23], [4.13, 10.42, 24.82], [4.13, 13.24, 24.91], [4.91, 11.81, 25.58], [1.41, 11.8, 25.68], [1.02, 8.53, 26.45], [2.55, 6.69, 27.15], [2.64, 10.09, 26.6], [4.1, 11.73, 27.16], [3.67, 8.56, 27.92], [0.18, 8.32, 27.98], [0.43, 9.62, 29.2], [0.62, 6.71, 28.47], [4.84, 11.78, 29.22], [0.49, 7.84, 42.84], [1.13, 1.07, 42.83], [1.19, 5.98, 42.48], [0.42, 12.74, 42.48], [0.25, 4.08, 42.47], [1.36, 10.84, 42.47], [1.96, 8.92, 42.02], [4.9, 2.15, 42.02], [3.91, 0.11, 41.99], [2.94, 6.89, 41.99], [3.03, 11.73, 41.46], [3.82, 4.96, 41.46], [3.02, 3.01, 41.33], [3.83, 9.78, 41.33], [4.55, 7.82, 41.16], [2.3, 1.06, 41.16], [1.27, 12.78, 40.65], [0.34, 6.0, 40.66], [0.35, 10.81, 40.42], [1.26, 4.04, 40.42], [1.2, 8.82, 40.24], [0.41, 2.06, 40.24], [3.01, 4.98, 39.53], [3.84, 11.75, 39.52], [3.87, 3.0, 39.25], [2.98, 9.77, 39.25], [2.94, 1.08, 39.04], [3.91, 7.85, 39.03], [4.73, 5.95, 38.71], [2.12, 12.72, 38.71], [1.22, 10.81, 38.43], [0.39, 4.04, 38.43], [0.41, 8.84, 38.15], [1.21, 2.07, 38.15], [0.4, 0.1, 37.85], [1.22, 6.86, 37.85], [2.13, 4.98, 37.59], [4.71, 11.75, 37.59], [3.89, 9.84, 37.28], [2.96, 3.07, 37.28], [2.96, 7.9, 37.04], [3.89, 1.14, 37.04], [3.84, 5.95, 36.77], [3.01, 12.71, 36.77], [0.38, 2.08, 36.12], [1.23, 8.85, 36.12], [1.27, 0.12, 35.85], [0.34, 6.89, 35.85], [0.33, 11.73, 35.61], [1.28, 4.96, 35.61], [2.1, 3.04, 35.31], [4.75, 9.82, 35.3], [3.83, 7.94, 35.03], [3.03, 1.17, 35.04], [3.03, 5.95, 34.75], [3.82, 12.72, 34.74], [3.01, 10.76, 34.44], [3.84, 3.98, 34.44], [4.75, 2.1, 34.17], [2.09, 8.87, 34.18], [1.29, 6.95, 33.89], [0.34, 0.18, 33.89], [0.37, 5.02, 33.64], [1.25, 11.8, 33.62], [1.25, 3.07, 33.37], [0.39, 9.84, 33.35], [3.04, 12.76, 32.68], [3.8, 5.99, 32.73], [3.88, 10.77, 32.43], [2.98, 3.99, 32.41], [2.94, 8.84, 32.21], [3.88, 2.07, 32.19], [4.92, 0.28, 31.84], [1.93, 7.0, 31.79], [1.24, 5.02, 31.52], [0.38, 11.81, 31.54], [0.42, 3.03, 31.44], [1.22, 9.82, 31.35], [0.24, 7.88, 31.14], [1.36, 1.16, 31.04], [2.21, 12.78, 30.91], [4.63, 6.03, 31.0], [4.02, 4.01, 30.4], [2.93, 10.8, 30.39], [3.06, 2.06, 30.24], [3.82, 8.82, 30.33], [3.81, 0.15, 30.11], [3.07, 6.93, 30.13]], "relaxed_positions_A": [[2.79, 1.69, 7.56], [3.72, 3.6, 7.95], [3.72, 6.56, 7.95], [3.05, 5.08, 8.65], [1.34, 5.08, 8.85], [1.48, 1.69, 9.26], [0.05, 13.49, 9.76], [0.05, 3.43, 9.76], [3.82, 5.07, 10.28], [4.01, 1.69, 10.77], [2.27, 1.69, 10.89], [1.5, 3.08, 11.64], [1.5, 0.3, 11.64], [2.6, 5.08, 12.22], [5.2, 1.69, 12.9], [4.11, 3.68, 13.54], [4.11, 6.48, 13.54], [4.88, 5.08, 14.31], [1.39, 5.08, 14.35], [1.11, 1.69, 14.88], [2.62, 0.0, 15.41], [2.62, 3.38, 15.41], [4.13, 5.08, 15.94], [3.85, 1.69, 16.46], [0.36, 1.69, 16.5], [1.13, 3.09, 17.27], [1.13, 0.29, 17.27], [0.04, 5.08, 17.91], [2.66, 1.69, 18.58], [3.75, 3.68, 19.22], [3.75, 6.48, 19.22], [2.98, 5.08, 19.99], [1.23, 5.08, 20.03], [1.51, 1.69, 20.56], [0.0, 0.0, 21.09], [0.0, 3.38, 21.09], [3.73, 5.08, 21.61], [4.0, 1.69, 22.14], [2.26, 1.69, 22.18], [1.49, 3.09, 22.95], [1.49, 0.29, 22.95], [2.58, 5.08, 23.59], [5.23, 1.62, 24.25], [4.12, 3.61, 24.76], [4.16, 6.43, 24.76], [4.8, 5.03, 25.59], [1.26, 4.92, 25.98], [1.15, 1.43, 26.28], [2.73, 13.39, 26.83], [2.66, 3.14, 26.53], [3.88, 4.92, 27.1], [4.11, 1.88, 27.92], [0.54, 1.34, 27.98], [1.57, 2.67, 28.64], [1.15, 13.32, 28.52], [0.16, 4.41, 28.54], [2.79, 8.46, 7.56], [3.72, 10.37, 7.95], [3.72, 13.32, 7.95], [3.05, 11.85, 8.65], [1.34, 11.85, 8.85], [1.48, 8.46, 9.26], [0.05, 6.72, 9.76], [0.05, 10.2, 9.76], [3.82, 11.84, 10.28], [4.01, 8.46, 10.77], [2.27, 8.46, 10.89], [1.5, 9.85, 11.64], [1.5, 7.07, 11.64], [2.6, 11.85, 12.22], [5.2, 8.46, 12.9], [4.11, 10.45, 13.54], [4.11, 13.25, 13.54], [4.88, 11.85, 14.31], [1.39, 11.85, 14.35], [1.11, 8.46, 14.88], [2.62, 6.77, 15.41], [2.62, 10.15, 15.41], [4.13, 11.85, 15.94], [3.85, 8.46, 16.46], [0.36, 8.46, 16.5], [1.13, 9.86, 17.27], [1.13, 7.06, 17.27], [0.04, 11.85, 17.91], [2.66, 8.46, 18.58], [3.75, 10.45, 19.22], [3.75, 13.25, 19.22], [2.98, 11.85, 19.99], [1.23, 11.85, 20.03], [1.51, 8.46, 20.56], [0.0, 6.77, 21.09], [0.0, 10.15, 21.09], [3.73, 11.85, 21.61], [4.0, 8.46, 22.14], [2.26, 8.46, 22.18], [1.49, 9.86, 22.95], [1.49, 7.06, 22.95], [2.58, 11.85, 23.59], [5.23, 8.38, 24.28], [4.13, 10.37, 24.78], [4.13, 13.19, 24.88], [4.91, 11.75, 25.57], [1.41, 11.76, 25.65], [1.03, 8.39, 26.51], [2.53, 6.62, 27.55], [2.6, 10.01, 26.58], [4.1, 11.66, 27.14], [3.65, 8.56, 27.9], [0.14, 8.28, 28.02], [0.46, 9.65, 29.14], [0.44, 6.64, 28.6], [4.8, 11.77, 29.21], [0.45, 7.94, 42.8], [1.1, 1.17, 42.8], [1.15, 6.08, 42.45], [0.39, 12.85, 42.44], [0.21, 4.18, 42.44], [1.33, 10.95, 42.43], [1.92, 9.02, 41.98], [4.86, 2.25, 41.99], [3.88, 0.22, 41.96], [2.9, 6.99, 41.96], [3.0, 11.83, 41.43], [3.78, 5.07, 41.43], [2.98, 3.11, 41.3], [3.8, 9.88, 41.3], [4.52, 7.93, 41.13], [2.26, 1.16, 41.13], [1.23, 12.88, 40.62], [0.31, 6.11, 40.62], [0.31, 10.91, 40.39], [1.23, 4.14, 40.39], [1.17, 8.93, 40.21], [0.38, 2.16, 40.21], [2.98, 5.09, 39.49], [3.8, 11.85, 39.49], [3.84, 3.1, 39.22], [2.94, 9.87, 39.22], [2.91, 1.18, 39.0], [3.87, 7.95, 39.0], [4.69, 6.06, 38.68], [2.08, 12.82, 38.68], [1.19, 10.92, 38.4], [0.35, 4.15, 38.4], [0.37, 8.94, 38.12], [1.17, 2.17, 38.12], [0.36, 0.2, 37.82], [1.18, 6.97, 37.82], [2.1, 5.08, 37.56], [4.68, 11.85, 37.56], [3.86, 9.94, 37.24], [2.92, 3.17, 37.24], [2.92, 8.01, 37.01], [3.86, 1.24, 37.01], [3.81, 6.05, 36.74], [2.97, 12.81, 36.74], [0.35, 2.19, 36.09], [1.19, 8.95, 36.09], [1.24, 0.22, 35.82], [0.31, 6.99, 35.81], [0.3, 11.83, 35.58], [1.25, 5.06, 35.58], [2.06, 3.12, 35.28], [4.71, 9.9, 35.27], [3.8, 8.03, 35.0], [2.99, 1.27, 35.0], [2.99, 6.05, 34.71], [3.79, 12.83, 34.7], [2.98, 10.85, 34.41], [3.8, 4.07, 34.41], [4.72, 2.2, 34.05], [2.06, 8.95, 34.09], [1.25, 7.04, 33.85], [0.29, 0.27, 33.84], [0.33, 5.12, 33.6], [1.22, 11.88, 33.58], [1.24, 3.16, 33.37], [0.36, 9.91, 33.32], [3.0, 12.82, 32.63], [3.78, 6.05, 32.66], [3.84, 10.85, 32.41], [2.95, 4.07, 32.39], [2.94, 8.91, 32.21], [3.77, 2.11, 32.17], [4.84, 0.36, 31.76], [1.94, 7.08, 31.75], [1.21, 5.09, 31.53], [0.34, 11.87, 31.52], [0.37, 3.07, 31.48], [1.19, 9.85, 31.33], [0.21, 7.98, 31.13], [1.3, 1.24, 31.0], [2.16, 12.86, 30.82], [4.63, 6.14, 30.87], [4.01, 4.07, 30.4], [2.88, 10.88, 30.37], [3.03, 2.12, 30.23], [3.75, 8.89, 30.32], [3.76, 0.17, 30.02], [3.01, 6.91, 30.04]], "largest_force_eV_per_A": 0.075}, "notes_on_the_results": {"warnings": ["The slab of Ca₂GeO₄ carries a field, by which its levels are put 0.37 eV lower at the interface than in its middle. The values are less sure for that."]}, "run_times": ["structure search with the learned potential PET-MAD and D3 (200 atoms): 474 s on 16 vCPUs (AMD EPYC).", "r²SCAN+rVV10 potentials and edges of a bulk crystal in our DFT code (28 atoms): 8 s on 16 vCPUs (AMD EPYC).", "HSE06 band edges of a bulk crystal in our DFT code (28 atoms): 22 s on 60 vCPUs (AMD EPYC).", "r²SCAN+rVV10 relaxation of a slab in our DFT code, 3 runs (88 to 200 atoms): 133 to 1,067 s each on 16 vCPUs (AMD EPYC).", "r²SCAN+rVV10 single point of a slab in our DFT code (200 atoms): 602 s on 60 vCPUs (Intel Xeon).", "r²SCAN+rVV10 single point of a slab in our DFT code, 2 runs (88 to 112 atoms): 92 to 188 s each on 16 vCPUs (AMD EPYC)."]}